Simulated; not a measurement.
{"series": "The 180° wall on (21-30), an IDB* with a kink every 2½ cells, whose step moves those kinks, in AlN with about 12% of its Al replaced, in arrangement 2", "what_changes": "the guests", "about": "These values are gathered from the members' own records, and the series may have further members that aren't given here. A pair of members is compared in the methods that have both. The methods disagree on it if two put it in opposite orders, each by more than any stated margin, and it's otherwise too close to tell if one is within that margin. Signs are counted likewise. A percentage is null where the mean size is within the margin. Agreement between methods doesn't show that they're right.", "quantities": [{"quantity": "the wall's energy, in mJ/m²", "methods_and_checks": ["Plane-wave PAW DFT at 0 K in the DFT code. The structures are r²SCAN+rVV10's, and the other methods are single points on those, scaled to their own lattices. No directly measured wall energy was found to check these against."], "members": [{"member": "B", "r²SCAN+rVV10": 304.0, "r²SCAN": 288.0, "PBEsol": 301.0, "LDA": 320.0, "HSE06": 294.0}, {"member": "Sc", "r²SCAN+rVV10": 251.0, "r²SCAN": 239.0, "PBEsol": 242.0, "LDA": 254.0, "HSE06": 240.0}], "agreement": {"margin": 10.0, "all methods": {"on_each_member's_sign": {"agree": 2, "disagree": 0}, "on_each_pair's_order": {"agree": 1, "disagree": 0}}, "r²SCAN against r²SCAN+rVV10": {"on_each_member's_sign": {"agree": 2, "disagree": 0}, "on_each_pair's_order": {"agree": 1, "disagree": 0}, "mean_difference": -14.0, "mean_absolute_difference_as_percent_of_the_mean_size": 5.0, "mean_absolute_difference_in_changes_between_members_as_percent_of_their_mean_size": 7.5}, "PBEsol against r²SCAN+rVV10": {"on_each_member's_sign": {"agree": 2, "disagree": 0}, "on_each_pair's_order": {"agree": 1, "disagree": 0}, "mean_difference": -6.0, "mean_absolute_difference_as_percent_of_the_mean_size": 2.2, "mean_absolute_difference_in_changes_between_members_as_percent_of_their_mean_size": 11.3}, "LDA against r²SCAN+rVV10": {"on_each_member's_sign": {"agree": 2, "disagree": 0}, "on_each_pair's_order": {"agree": 1, "disagree": 0}, "mean_difference": 9.5, "mean_absolute_difference_as_percent_of_the_mean_size": 3.4, "mean_absolute_difference_in_changes_between_members_as_percent_of_their_mean_size": 24.5}, "HSE06 against r²SCAN+rVV10": {"on_each_member's_sign": {"agree": 2, "disagree": 0}, "on_each_pair's_order": {"agree": 1, "disagree": 0}, "mean_difference": -10.5, "mean_absolute_difference_as_percent_of_the_mean_size": 3.8, "mean_absolute_difference_in_changes_between_members_as_percent_of_their_mean_size": 1.9}}}]}